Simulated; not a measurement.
{"series": "The Σ83 (735)[11-2] symmetric tilt boundary in diamond crystals", "what_changes": "the crystal", "about": "These values are gathered from the members' own records, and the series may have further members that aren't given here. A pair of members is compared in the methods that have both. The methods disagree on it if two put it in opposite orders, each by more than any stated margin, and it's otherwise too close to tell if one is within that margin. Signs are counted likewise. A percentage is null where the mean size is within the margin. Agreement between methods doesn't show that they're right.", "quantities": [{"quantity": "the boundary's energy, in J/m²", "methods_and_checks": [{"for": ["C"], "about": "DFT at 0 K in the DFT code, on the lowest form that a search with potentials found, but for any that was set aside. r²SCAN relaxed it, and HSE06 and PBEsol are single points, scaled to their own bulk volumes. The parted faces keep the boundary's repeat, or a small multiple of it, with no larger reconstruction, and may keep part of the boundary. A larger repeat or a further search may find a weaker cut. Our energies of semiconductors' boundaries have no lab check, as we found no usable measurement in Si or Ge."}, {"for": ["Ge", "Si"], "about": "DFT at 0 K in the DFT code, on the lowest form that a search with potentials found, but for any that was set aside. r²SCAN relaxed it, and HSE06 and PBEsol are single points, scaled to their own bulk volumes. The parted faces keep the boundary's repeat, with no larger reconstruction, and may keep part of the boundary. A larger repeat or a further search may find a weaker cut. Our energies of semiconductors' boundaries have no lab check, as we found no usable measurement in Si or Ge."}], "members": [{"member": "C", "r²SCAN": 4.52, "HSE06": 4.583, "PBEsol": 4.341}, {"member": "Ge", "note": "The grains are distorted even in their middles (an atom's neighbours lie up to 0.13 Å from their places), so the two boundaries interact. ", "r²SCAN": 0.789, "HSE06": 0.792, "PBEsol": 0.663}, {"member": "Si", "r²SCAN": 0.866, "HSE06": 0.867, "PBEsol": 0.761}], "agreement": {"margin": 0.02, "all methods": {"on_each_member's_sign": {"agree": 3, "disagree": 0}, "on_each_pair's_order": {"agree": 3, "disagree": 0}}, "HSE06 against r²SCAN": {"on_each_member's_sign": {"agree": 3, "disagree": 0}, "on_each_pair's_order": {"agree": 3, "disagree": 0}, "mean_difference": 0.0223, "mean_absolute_difference_as_percent_of_the_mean_size": 1.1, "mean_absolute_difference_in_changes_between_members_as_percent_of_their_mean_size": 1.7}, "PBEsol against r²SCAN": {"on_each_member's_sign": {"agree": 3, "disagree": 0}, "on_each_pair's_order": {"agree": 3, "disagree": 0}, "mean_difference": -0.137, "mean_absolute_difference_as_percent_of_the_mean_size": 6.6, "mean_absolute_difference_in_changes_between_members_as_percent_of_their_mean_size": 2.0}}}, {"quantity": "the work of separation, in J/m²", "methods_and_checks": [{"for": ["C"], "about": "DFT at 0 K in the DFT code, on the lowest form that a search with potentials found, but for any that was set aside. r²SCAN relaxed it, and HSE06 and PBEsol are single points, scaled to their own bulk volumes. The parted faces keep the boundary's repeat, or a small multiple of it, with no larger reconstruction, and may keep part of the boundary. A larger repeat or a further search may find a weaker cut. Our energies of semiconductors' boundaries have no lab check, as we found no usable measurement in Si or Ge."}, {"for": ["Ge", "Si"], "about": "DFT at 0 K in the DFT code, on the lowest form that a search with potentials found, but for any that was set aside. r²SCAN relaxed it, and HSE06 and PBEsol are single points, scaled to their own bulk volumes. The parted faces keep the boundary's repeat, with no larger reconstruction, and may keep part of the boundary. A larger repeat or a further search may find a weaker cut. Our energies of semiconductors' boundaries have no lab check, as we found no usable measurement in Si or Ge."}], "members": [{"member": "C", "r²SCAN": 7.43, "HSE06": 8.01, "PBEsol": 7.74}, {"member": "Ge", "note": "The grains are distorted even in their middles (an atom's neighbours lie up to 0.13 Å from their places), so the two boundaries interact. ", "r²SCAN": 1.63, "HSE06": 1.57, "PBEsol": 1.53}, {"member": "Si", "r²SCAN": 2.56, "HSE06": 2.58, "PBEsol": 2.44}], "agreement": {"margin": 0.04, "all methods": {"on_each_member's_sign": {"agree": 3, "disagree": 0}, "on_each_pair's_order": {"agree": 3, "disagree": 0}}, "HSE06 against r²SCAN": {"on_each_member's_sign": {"agree": 3, "disagree": 0}, "on_each_pair's_order": {"agree": 3, "disagree": 0}, "mean_difference": 0.18, "mean_absolute_difference_as_percent_of_the_mean_size": 5.7, "mean_absolute_difference_in_changes_between_members_as_percent_of_their_mean_size": 11.0}, "PBEsol against r²SCAN": {"on_each_member's_sign": {"agree": 3, "disagree": 0}, "on_each_pair's_order": {"agree": 3, "disagree": 0}, "mean_difference": 0.03, "mean_absolute_difference_as_percent_of_the_mean_size": 4.6, "mean_absolute_difference_in_changes_between_members_as_percent_of_their_mean_size": 7.4}}}, {"quantity": "the excess volume, in Å³/Å²", "methods_and_checks": [{"for": ["C"], "about": "DFT at 0 K in the DFT code, on the lowest form that a search with potentials found, but for any that was set aside. r²SCAN relaxed it, and HSE06 and PBEsol are single points, scaled to their own bulk volumes. The parted faces keep the boundary's repeat, or a small multiple of it, with no larger reconstruction, and may keep part of the boundary. A larger repeat or a further search may find a weaker cut. Our energies of semiconductors' boundaries have no lab check, as we found no usable measurement in Si or Ge."}, {"for": ["Ge", "Si"], "about": "DFT at 0 K in the DFT code, on the lowest form that a search with potentials found, but for any that was set aside. r²SCAN relaxed it, and HSE06 and PBEsol are single points, scaled to their own bulk volumes. The parted faces keep the boundary's repeat, with no larger reconstruction, and may keep part of the boundary. A larger repeat or a further search may find a weaker cut. Our energies of semiconductors' boundaries have no lab check, as we found no usable measurement in Si or Ge."}], "members": [{"member": "C", "r²SCAN": 0.16}, {"member": "Ge", "note": "The grains are distorted even in their middles (an atom's neighbours lie up to 0.13 Å from their places), so the two boundaries interact. ", "r²SCAN": 0.1}, {"member": "Si", "r²SCAN": 0.19}]}]}